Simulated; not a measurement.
{"formula": "Ag2ZnSiTe4", "space_group": "I-42m", "property": "infrared spectrum", "method": {"name": "r²SCAN+rVV10, from the harmonic vibrations at Γ and the Born charges, with the response to a field in r²SCAN", "program": "dft", "known_error": "In our tests of r²SCAN on 200 measured infrared and Raman lines of 41 crystals, half of the frequencies were within 1.6% and nine in ten within 7%, soft ones worst, but no intensity was compared with a measurement."}, "notes": ["By symmetry, the optical modes are 2A1 + 2B1, seen in Raman spectra alone; 4B2 + 6E, seen in both Raman and infrared spectra; and A2, seen in neither.", "Only a few kinds of bond are examined in naming a mode's motion, so it may also stretch others.", "The lines are at their harmonic, transverse frequencies. Stability away from Γ wasn't calculated. Intensities are areas, averaged over directions and for a mole of the formula as it's written. A relative one has the largest as 100, and is null where symmetry forbids the line. Brackets give the direction of the field that is absorbed. Only the main shares of the kinetic energy are given.", "The remaining notes are on the crystal's structure and ground state.", "The ground state's two gaps alone don't show whether spin–orbit coupling has inverted the bands.", "r²SCAN+rVV10 puts Cu's and Ag's filled d levels too high, so such a compound's gap is typically 0.6 to 1.1 eV too narrow, and can close.", "With spin–orbit coupling a gap in r²SCAN+rVV10 is usually too narrow, unless the bands are inverted, so it needn't be nearer the real one than the gap without."], "caution": "Some of these results are doubtful; see the notes after them.", "values": {"infrared_active_lines": 10, "strongest_line_cm-1": 321, "its_intensity_km_per_mol": 546, "total_intensity_km_per_mol": 1210, "highest_polar_longitudinal_frequency_cm-1": 355, "lines": [{"frequency_cm-1": 33, "symmetry": "E (⊥ c)", "relative_intensity": 0, "raman_active": true, "kinetic_energy": "Te 48%, Ag 32%, Zn 18%"}, {"frequency_cm-1": 41, "symmetry": "B1", "relative_intensity": null, "raman_active": true, "kinetic_energy": "Ag 65%, Te 35%"}, {"frequency_cm-1": 58, "symmetry": "E (⊥ c)", "relative_intensity": 1, "raman_active": true, "kinetic_energy": "Ag 62%, Te 35%"}, {"frequency_cm-1": 75, "symmetry": "B2 (∥ c)", "relative_intensity": 0, "raman_active": true, "kinetic_energy": "Te 58%, Zn 34%"}, {"frequency_cm-1": 124, "symmetry": "E (⊥ c)", "relative_intensity": 18, "raman_active": true, "kinetic_energy": "Ag 40%, Te 40%, Zn 19%"}, {"frequency_cm-1": 125, "symmetry": "B2 (∥ c)", "relative_intensity": 7, "raman_active": true, "kinetic_energy": "Ag 72%, Te 25%"}, {"frequency_cm-1": 126, "symmetry": "A2", "relative_intensity": null, "raman_active": false, "kinetic_energy": "Te 100%"}, {"frequency_cm-1": 131, "symmetry": "A1", "relative_intensity": null, "raman_active": true, "kinetic_energy": "Te 100%"}, {"frequency_cm-1": 138, "symmetry": "E (⊥ c)", "relative_intensity": 4, "raman_active": true, "kinetic_energy": "Te 62%, Ag 37%"}, {"frequency_cm-1": 149, "symmetry": "A1", "relative_intensity": null, "raman_active": true, "kinetic_energy": "Te 100%"}, {"frequency_cm-1": 157, "symmetry": "E (⊥ c)", "relative_intensity": 47, "raman_active": true, "kinetic_energy": "Zn 54%, Te 43%", "motion": "stretches Zn–Te"}, {"frequency_cm-1": 168, "symmetry": "B1", "relative_intensity": null, "raman_active": true, "kinetic_energy": "Te 65%, Ag 35%"}, {"frequency_cm-1": 170, "symmetry": "B2 (∥ c)", "relative_intensity": 5, "raman_active": true, "kinetic_energy": "Zn 54%, Te 45%", "motion": "stretches Zn–Te"}, {"frequency_cm-1": 321, "symmetry": "E (⊥ c)", "relative_intensity": 100, "raman_active": true, "kinetic_energy": "Si 89%", "motion": "stretches Si–Te"}, {"frequency_cm-1": 348, "symmetry": "B2 (∥ c)", "relative_intensity": 40, "raman_active": true, "kinetic_energy": "Si 88%", "motion": "stretches Si–Te"}]}, "structure": {"cell": {"a": 6.047, "c": 12.875}, "sites": [["Ag", "4d", 0, 0.5, 0.25], ["Zn", "2a", 0, 0, 0], ["Si", "2b", 0, 0, 0.5], ["Te", "8i", 0.2402, 0.2402, 0.3837]], "relaxed_in": "r²SCAN+rVV10", "starting_structure": "a guess, made by putting other elements into a structure that a learned potential had relaxed, and scaling its cell"}, "ground_state": {"method": "r²SCAN+rVV10", "program": "dft", "energy_above_hull_meV_per_atom": 34, "magnetic_order": "none"}, "notes_on_the_results": {"notes": ["The Born charges, as means over directions and each element's atoms, are 1.08 for Ag, 2.22 for Zn, 2.39 for Si and −1.69 for Te. A line's dipole needn't follow from the mean Born charges, since their principal values run from 1.47 to 2.60 for Zn and from −2.71 to −0.94 for Te.", "Spin–orbit coupling may invert the bands, and these values, which leave it out, could then be far off."]}, "run_times": {"this_property": ["r²SCAN+rVV10 finite-difference Γ-point phonons with their ground state (8 atoms, 144 k-points): 58 s on 16 vCPUs (AMD EPYC).", "r²SCAN DFPT permittivity and Born charges with their ground state (8 atoms, 144 k-points, further k-points of its own for the field's response): 52 s on 16 vCPUs (AMD EPYC).", "Together these used 29 vCPU-minutes."]}}